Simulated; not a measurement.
{"formula": "MgSnTeO6", "space_group": "P-31c", "property": "lattice thermal conductivity", "of": {"temperature_K": 300}, "method": {"name": "the phonons' Boltzmann equation with three-phonon, four-phonon and isotope scattering, and wave-like tunnelling between branches, on forces from r²SCAN", "program": "The DFT code, phono3py 4.13 and FourPhonon 1.3, with our own scripts for the force constants", "known_error": "In our test of r²SCAN near 300 K on 44 crystals that are bonded in three dimensions, it lay typically 13% above single crystals' measured values and 50% above polycrystals', and one in ten was off by a factor of 2."}, "notes": ["The crystal is taken as perfectly ordered, and any mixing of its elements on one kind of site, as in a solid solution, would usually lower the conductivity, and greatly if their masses differ widely.", "The conductivity is a mean over directions, for the perfect lattice as it is at 0 K, whether or not that survives to this temperature.", "The force constants were fitted to the forces in 78 randomly displaced supercells, with Born charges found by perturbation theory with r²SCAN.", "The strongest bonds set the cubic forces' share, which says little of a loosely held atom.", "The carriers' medians are weighted by the heat that each mode carries, and that of the free path needn't be the product of the other two. These medians follow whichever modes still carry the heat, so more scattering can raise them.", "The carriers' speed along a direction is only its part that way, and the figures that name no direction are of the mean.", "Branches are counted from the lowest at each wavevector.", "The phonons' mesh has 405 wavevectors, and a listed mode's share of the heat is that of all its equivalent wavevectors together. The modes nearest Γ also stand for the longer waves that the mesh misses, so their shares, and those of the lowest frequencies, depend on the mesh.", "Tunnelling between branches is in the conductivity, and is left out of the shares of the heat and of the medians.", "Wavevectors q are in the reciprocal axes of the conventional cell.", "The values leave out spin–orbit coupling.", "The remaining notes are on the crystal's structure and ground state.", "The gap in r²SCAN is typically 20 to 30% too narrow, by our tests."], "structure": {"cell": {"a": 5.198, "c": 9.012}, "sites": [["Mg", "2b", 0, 0, 0], ["Sn", "2c", "1/3", "2/3", 0.25], ["Te", "2d", "2/3", "1/3", 0.25], ["O", "12i", -0.0195, 0.3405, 0.1319]], "relaxed_in": "r²SCAN", "starting_structure": "a guess, made by putting other elements into a known structure and scaling its cell"}, "values": {"conductivity_W_per_m_K": 8.9, "conductivity_by_axis_W_per_m_K": {"a": 11, "b": 11, "c": 4.4}, "isotopically_pure_conductivity_W_per_m_K": 9.2, "conductivity_in_100_nm_grains_W_per_m_K": 5.9, "conductivity_by_axis_within_one_100_nm_grain_W_per_m_K": {"a": 7.3, "b": 7.3, "c": 3.2}, "frequency_below_which_heat_is_carried_in_100_nm_grains_cm-1": {"50%": 103, "90%": 257}, "percent_of_heat_by_the_lowest_three_branches_in_100_nm_grains": 40, "lattice_thermal_diffusivity_mm2_per_s": 3.5, "isochoric_heat_capacity_MJ_per_m3_K": 2.56, "heat_carriers": {"median_free_path_nm": 39, "median_speed_km_per_s": 3.3, "median_lifetime_ps": 11, "percent_of_heat_capacity_that_carries_half_the_heat": 1.2}, "heat_carriers_along_the_best_direction": {"median_speed_km_per_s": 2.8, "median_lifetime_ps": 11, "percent_of_heat_capacity_that_carries_half_the_heat": 0.72}, "heat_carriers_along_the_worst_direction": {"median_speed_km_per_s": 2.0, "median_lifetime_ps": 11, "percent_of_heat_capacity_that_carries_half_the_heat": 0.68}, "frequency_below_which_heat_is_carried_cm-1": {"50%": 90, "90%": 191}, "percent_of_heat_by_frequency_cm-1": {"0 to 50": 16, "50 to 100": 42, "100 to 150": 23, "150 to 200": 9, "200 to 250": 3, "250 to 300": 3, "over 300": 4}, "percent_of_heat_by_branch": {"1": 10, "2": 25, "3": 16, "4": 6, "5": 12, "6": 4, "7 to 54": 27}, "modes_that_carry_the_most_heat": [{"branch": 2, "at": "q = (1/9, 0, 0)", "equivalent_wavevectors": 6, "frequency_cm-1": 31, "speed_km_per_s": 3.7, "lifetime_ps": 86, "percent_of_heat": 7.4}, {"branch": 3, "at": "q = (1/9, 0, 0)", "equivalent_wavevectors": 6, "frequency_cm-1": 58, "speed_km_per_s": 6.9, "lifetime_ps": 24, "percent_of_heat": 7.0}, {"branch": 3, "at": "q = (1/9, 0, 1/5)", "equivalent_wavevectors": 12, "frequency_cm-1": 66, "speed_km_per_s": 6.1, "lifetime_ps": 9.8, "percent_of_heat": 3.8}, {"branch": 2, "at": "q = (1/9, 0, 1/5)", "equivalent_wavevectors": 12, "frequency_cm-1": 38, "speed_km_per_s": 3.3, "lifetime_ps": 32, "percent_of_heat": 3.6}, {"branch": 5, "at": "q = (2/9, 0, 1/5)", "equivalent_wavevectors": 12, "frequency_cm-1": 114, "speed_km_per_s": 5.7, "lifetime_ps": 12, "percent_of_heat": 3.0}, {"branch": 4, "at": "q = (1/9, 1/9, 0)", "equivalent_wavevectors": 6, "frequency_cm-1": 98, "speed_km_per_s": 6.4, "lifetime_ps": 14, "percent_of_heat": 2.6}, {"branch": 5, "at": "q = (1/9, 1/9, 1/5)", "equivalent_wavevectors": 6, "frequency_cm-1": 103, "speed_km_per_s": 5.8, "lifetime_ps": 16, "percent_of_heat": 2.4}, {"branch": 2, "at": "q = (1/9, 0, 2/5)", "equivalent_wavevectors": 12, "frequency_cm-1": 57, "speed_km_per_s": 3.1, "lifetime_ps": 30, "percent_of_heat": 2.3}], "heat_capacity_weighted_anharmonic_linewidth_percent_of_frequency": 1.3, "cubic_forces_at_classical_thermal_displacements_percent_of_harmonic": 12, "four_phonon_percent_of_heat_carrying_phonons_scattering": 5, "tunnelling_percent_of_conductivity": 4}, "ground_state": {"method": "r²SCAN", "program": "dft", "energy_above_hull_meV_per_atom": 67, "magnetic_order": "none"}, "notes_on_the_results": {"notes": ["The conductivity would be 6% higher without four-phonon scattering, and 1% lower in the relaxation-time approximation.", "Our own correction for the longest sound waves, which phono3py's mesh samples poorly, gives 12% of the conductivity.", "The grains' walls are taken to scatter every phonon. The conductivity in grains includes 0.32 W/(m K) of tunnelling, which was calculated again with the walls' scattering added to the modes' widths. The values by axis within one grain include tunnelling.", "Tunnelling isn't calculated again for the mean values without four-phonon scattering and with one isotope of each element, but is held at 0.32 W/(m K).", "By the fitted force constants, the lowest optical mode at Γ is 79 cm⁻¹, moving the atoms mostly perpendicular to c, with 38% of its kinetic energy on Sn, 37% on Te and 25% on O; and the lowest mode of the waves that double the cell, at A, is 53 cm⁻¹, moving the atoms mostly perpendicular to c, with 36% of its kinetic energy on Te, 35% on Sn and 25% on O. A mode can be low because its atoms are heavy, so these shares needn't show which atom is held most loosely.", "A separate calculation of its harmonic spectrum, by frozen waves, found no imaginary mode at its own wavevectors.", "The remaining notes are on the crystal's structure and ground state.", "The crystal lies 67 meV per atom above another structure of this formula, one built by analogy with a form of MnSnTeO₆, in space group P321."]}, "run_times": {"this_property": ["Drawing of randomly displaced supercells: 2 s on 4 vCPUs (Intel Xeon).", "r²SCAN single point, 76 runs: from 6 s (54 atoms, 2×2×2 k-mesh) to 23 s (72 atoms, 2×2×2 k-mesh) on 16 vCPUs, summing to 15 min.", "r²SCAN single point, 6 runs (54 atoms, 6 k-points): 15 to 19 s each on 4 vCPUs (AMD EPYC), summing to 1.7 min.", "r²SCAN DFPT permittivity and Born charges with their ground state (18 atoms, 48 k-points, further k-points of its own for the field's response): 19 s on 16 vCPUs (AMD EPYC).", "phono3py and FourPhonon, phonon Boltzmann transport with three-phonon scattering and randomly sampled four-phonon processes, after a fit of force constants to given forces (18 atoms, 405 three-phonon q-points): 3.7 min on 16 vCPUs (Intel Xeon).", "Together these used 5.2 vCPU-hours."]}}